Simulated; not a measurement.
{"material": "P4/nmm WO₃(001) on I-4 ZnGa₂S₄(100)", "family": "junctions of semiconductors and insulators", "design": {"substrate": "ZnGa2S4", "film": "WO3", "fit": 1}, "method": "One abrupt interface between two stoichiometric slabs in vacuum, at 0 K, with the film strained to the substrate. Indices are on the axes of each space group's standard setting. Each crystal was relaxed beforehand in r²SCAN+rVV10 in VASP. The learned potential PET-MAD ranked its faces and endings, and with D3 chose the arrangement, and but for magnetic metals and some other magnets set the film's thinning and inner displacements and each slab's far face, which DFT holds as they are. r²SCAN+rVV10 in our DFT code (PAW, 480 eV, dipole correction) relaxed up to 6 Å on each side of the interface, and the same atoms of each slab alone, for up to three pairs of endings. The values are those of the pair with the highest work of separation less the cost of its two cuts, which is the potential's less what the bare slabs gain in DFT. Band edges are those of the unstrained bulk crystals in HSE06, plus any spin–orbit shift from r²SCAN in VASP, lined up by the atoms' potentials in each slab's middle, and followed to the interface along any field there.", "check_against_measurements": {"summary": "The valence offsets were compared with published measurements on 103 pairs, whatever face was measured, and the conduction offsets on 40, many of them derived from measured gaps. They were 0.91 and 0.93 eV off (root mean square). Half of the valence offsets were within 0.38 eV, but 19 missed by over 1 eV, and the worst by 3.9 eV. Sorted afterwards, those with a face that is said to be made neutral by a partly filled plane, or with a warning of a field, did no better than predicting no change, and those with a gap of over 6 eV were about 1.2 eV off. The work and the dipole are unchecked. About a fifth of the library was added after this comparison: most of its magnets, ordered alloys and semimetals, every crystal of over 24 atoms, and those with Pr, Nd or a noble gas.", "properties": {"valence offset": {"bar": "missed, with a mean error in a change of 0.92 eV, against a bar of 0.35 and 1.76 for predicting no change", "least_change_taken_as_resolved": "0.95 eV"}, "conduction offset": {"bar": "missed, with a mean error in a change of 0.70 eV, against a bar of 0.35 and 1.42 for predicting no change", "least_change_taken_as_resolved": "0.95 eV"}}}, "known_limit": "Our DFT code often warns that a k-mesh, which is shifted off Γ, lacks the crystal's symmetry. For 107 bulk crystals with that warning, the HSE06 gaps were within 0.1 eV of VASP's. Its effect on the slabs is untested.", "warnings": ["Nothing tests how far the two crystals would react in time, or whether this interface could be grown. Other faces, endings or oxygen contents can give very different values."], "caution": "Some of these results are doubtful; see the notes after them.", "substrate": {"formula": "ZnGa2S4", "space_group": "I-4", "lattice_lengths_A": [5.279, 5.279, 10.337], "face": "(100)", "cells_in_the_ending": 1, "outer_planes_before_relaxing": "S₂, ZnGa₂ at 1.4 Å, S₄ at 2.7 Å (the cut goes through a plane of S₄, and leaves it partly filled, with S₂)", "on_the_relaxed_bare_face": "each element's outermost atom lies at a depth of 0.0 Å for S, 1.2 Å for Ga and 1.7 Å for Zn", "hse06_gap_eV": 3.57, "r2scan_rvv10_gap_without_spin_orbit_coupling_eV": 2.95, "spin_orbit_coupling_included": true, "bare_ionisation_energy_eV": 7.73, "bare_electron_affinity_eV": 4.15}, "film": {"formula": "WO3", "space_group": "P4/nmm", "lattice_lengths_A": [5.302, 5.302, 3.92], "face": "(001)", "cells_in_the_ending": 1, "outer_planes_before_relaxing": "O, WO₄ at 2.0 Å, W at 2.3 Å (the cut goes through a plane of O₂, and leaves it partly filled, with O)", "on_the_relaxed_bare_face": "each element's outermost atom lies at a depth of 0.0 Å for O and 1.7 Å for W", "note": "The lattice lengths are the unstrained crystal's, and the bare levels the strained film's.", "hse06_gap_eV": 1.66, "r2scan_rvv10_gap_without_spin_orbit_coupling_eV": 0.94, "spin_orbit_coupling_included": true, "bare_ionisation_energy_eV": 8.89, "bare_electron_affinity_eV": 7.23}, "fit": "2 cells of WO₃(001) on 1 of ZnGa₂S₄(100), with [100] along [010], in 54.6 Å² and 145 atoms; the film is strained by −0.4% and −2.5% in the plane and +2.3% along its normal", "values": {"valence_offset_eV": -0.9, "conduction_offset_eV": -2.8, "work_of_separation_J_per_m2": 0.16, "shortest_distance_across_A": 2.96, "interface_dipole_eV": 0.27, "alignment": "staggered (type II), with the lower conduction edge in WO₃ and the higher valence edge in ZnGa₂S₄"}, "standard_errors": {}, "definitions": {"valence_offset_eV": "The film's valence edge less the substrate's.", "conduction_offset_eV": "The film's conduction edge less the substrate's.", "work_of_separation_J_per_m2": "The energy to part the interface into two relaxed slabs, with the film still strained.", "shortest_distance_across_A": "The shortest distance between an atom of the substrate and one of the film.", "interface_dipole_eV": "How far joining raises the film's levels against the substrate's, from where a common vacuum level puts them."}, "search": ["the learned potential PET-MAD, with D3's dispersion, relaxed 32 placings, and has a work of separation of 0.17 J/m² for this one", "ZnGa₂S₄ ends, before relaxing and in one cell of its face, in S₂, ZnGa₂ at 1.4 Å, S₄ at 2.7 Å (the cut goes through a plane of S₄, and leaves it partly filled, with S₂)", "WO₃ ends, before relaxing and in one cell of its face, in O, WO₄ at 2.0 Å, W at 2.3 Å (the cut goes through a plane of O₂, and leaves it partly filled, with O)"], "other_endings": [], "bonding": "shortest distance across 2.96 Å (O–S, the film's atom first); contacts within 1.17 times their covalent radii and 0.7 Å of both atoms' shortest: none", "structure": {"cell_A": [[5.279, 0.0, 0.0], [0.0, 10.337, 0.0], [0.0, 0.0, 57.6]], "symbols": "S S Zn Ga Ga S S S S Zn Ga Ga S S S S Zn Ga Ga S S S S Zn Ga Ga S S S S Zn Ga Ga S S S S Zn Ga Ga S S S S Zn Ga Ga S S O W O O O O W O O W O O O O W O O W O O O O W O O W O O O O W O O W O O O O W O O W O O O O W O O W O O O O W O O W O O O O W O O W O O O O W O O W O O O O W O O W O O O O W O O W O O O O W O", "substrate_atoms": 49, "positions_from_the_learned_potential_A": [[1.37, 1.21, 6.61], [3.92, 3.96, 6.72], [0.3, 0.4, 8.33], [4.95, 4.75, 8.44], [2.6, 2.52, 7.85], [3.95, 6.54, 9.36], [1.38, 8.98, 9.4], [1.37, 3.78, 9.45], [3.9, 1.4, 9.47], [2.62, 5.21, 10.78], [2.67, 10.33, 10.75], [0.02, 7.77, 10.76], [1.31, 1.34, 12.02], [4.01, 3.83, 12.06], [3.91, 8.98, 12.1], [1.33, 6.54, 12.16], [5.28, 0.0, 13.4], [5.28, 5.17, 13.4], [2.64, 2.58, 13.4], [3.94, 6.52, 14.66], [1.38, 8.98, 14.7], [1.26, 3.81, 14.74], [3.98, 1.36, 14.78], [2.64, 5.17, 16.04], [2.64, 0.0, 16.04], [5.28, 7.75, 16.04], [1.3, 1.36, 17.3], [4.02, 3.81, 17.34], [3.9, 8.98, 17.38], [1.34, 6.52, 17.42], [5.28, 0.0, 18.68], [5.28, 5.17, 18.68], [2.64, 2.58, 18.68], [3.95, 6.55, 19.91], [1.37, 8.98, 19.98], [1.27, 3.83, 20.01], [3.97, 1.34, 20.05], [2.65, 5.23, 21.3], [2.62, 10.33, 21.34], [5.26, 7.77, 21.32], [1.39, 1.37, 22.63], [3.92, 3.79, 22.58], [3.9, 8.97, 22.68], [1.32, 6.54, 22.72], [5.0, 0.35, 23.76], [0.31, 4.75, 23.65], [2.72, 2.55, 24.21], [1.39, 3.96, 25.33], [3.93, 1.24, 25.44], [1.51, 1.26, 50.99], [1.51, 1.26, 49.31], [0.32, 2.72, 48.99], [3.0, 2.43, 49.0], [2.7, 10.14, 48.99], [0.01, 0.1, 49.0], [4.15, 3.84, 48.54], [1.51, 1.26, 46.93], [4.15, 3.85, 46.82], [1.51, 1.26, 45.2], [0.19, 2.56, 44.85], [2.83, 2.55, 44.86], [2.82, 10.3, 44.85], [0.18, 10.31, 44.85], [4.15, 3.85, 44.51], [1.51, 1.26, 42.91], [4.15, 3.85, 42.79], [1.51, 1.26, 41.19], [0.19, 2.56, 40.84], [2.83, 2.55, 40.85], [2.82, 10.3, 40.84], [0.18, 10.31, 40.84], [4.15, 3.85, 40.5], [1.51, 1.26, 38.9], [4.15, 3.85, 38.78], [1.51, 1.26, 37.18], [0.19, 2.56, 36.83], [2.83, 2.55, 36.84], [2.82, 10.3, 36.83], [0.18, 10.31, 36.83], [4.15, 3.85, 36.49], [1.51, 1.26, 34.88], [4.15, 3.85, 34.77], [1.51, 1.26, 33.17], [0.19, 2.56, 32.82], [2.83, 2.55, 32.83], [2.82, 10.3, 32.82], [0.18, 10.31, 32.82], [4.15, 3.84, 32.47], [1.5, 1.26, 30.79], [4.15, 3.82, 30.73], [1.5, 1.26, 29.07], [0.36, 2.68, 28.59], [2.95, 2.38, 28.64], [2.64, 10.17, 28.6], [0.05, 0.14, 28.63], [4.14, 3.86, 28.41], [4.08, 4.03, 26.72], [1.51, 6.43, 50.99], [1.51, 6.43, 49.31], [0.32, 7.89, 48.99], [3.0, 7.6, 49.0], [2.7, 4.97, 48.99], [0.01, 5.27, 49.0], [4.15, 9.01, 48.54], [1.51, 6.43, 46.93], [4.15, 9.01, 46.82], [1.51, 6.43, 45.2], [0.19, 7.73, 44.85], [2.83, 7.72, 44.86], [2.82, 5.13, 44.85], [0.18, 5.14, 44.85], [4.15, 9.01, 44.51], [1.51, 6.43, 42.91], [4.15, 9.01, 42.79], [1.51, 6.43, 41.19], [0.19, 7.73, 40.84], [2.83, 7.72, 40.85], [2.82, 5.13, 40.84], [0.18, 5.14, 40.84], [4.15, 9.01, 40.5], [1.51, 6.43, 38.9], [4.15, 9.01, 38.78], [1.51, 6.43, 37.18], [0.19, 7.73, 36.83], [2.83, 7.72, 36.84], [2.82, 5.13, 36.83], [0.18, 5.14, 36.83], [4.15, 9.01, 36.49], [1.51, 6.43, 34.88], [4.15, 9.01, 34.77], [1.51, 6.43, 33.17], [0.19, 7.73, 32.82], [2.83, 7.72, 32.83], [2.82, 5.13, 32.82], [0.18, 5.14, 32.82], [4.15, 9.02, 32.46], [1.51, 6.47, 30.87], [4.14, 9.03, 30.73], [1.51, 6.43, 29.16], [0.37, 7.86, 28.7], [2.95, 7.54, 28.68], [2.63, 5.0, 28.77], [0.05, 5.32, 28.74], [4.15, 8.99, 28.35], [4.19, 8.89, 26.66]], "relaxed_positions_A": [[1.37, 1.21, 6.61], [3.92, 3.96, 6.72], [0.3, 0.4, 8.33], [4.95, 4.75, 8.44], [2.6, 2.52, 7.85], [3.95, 6.54, 9.36], [1.38, 8.98, 9.4], [1.37, 3.78, 9.45], [3.9, 1.4, 9.47], [2.62, 5.21, 10.78], [2.67, 10.33, 10.75], [0.02, 7.77, 10.76], [1.31, 1.34, 12.02], [4.01, 3.83, 12.06], [3.91, 8.98, 12.1], [1.33, 6.54, 12.16], [5.28, 0.0, 13.4], [5.28, 5.17, 13.4], [2.64, 2.58, 13.4], [3.94, 6.52, 14.66], [1.38, 8.98, 14.7], [1.26, 3.81, 14.74], [3.98, 1.36, 14.78], [2.64, 5.17, 16.04], [2.64, 0.0, 16.04], [5.28, 7.75, 16.04], [1.3, 1.36, 17.3], [4.02, 3.81, 17.34], [3.9, 8.98, 17.38], [1.34, 6.52, 17.42], [5.28, 0.0, 18.68], [5.28, 5.17, 18.68], [2.64, 2.58, 18.68], [3.95, 6.56, 19.91], [1.38, 8.98, 19.98], [1.27, 3.83, 20.02], [3.97, 1.34, 20.06], [2.65, 5.24, 21.29], [2.62, 10.33, 21.33], [5.26, 7.77, 21.32], [1.39, 1.39, 22.62], [3.93, 3.8, 22.57], [3.89, 8.97, 22.68], [1.32, 6.55, 22.72], [5.0, 0.36, 23.75], [0.3, 4.76, 23.64], [2.72, 2.56, 24.2], [1.41, 3.99, 25.31], [3.9, 1.22, 25.44], [1.51, 1.26, 50.98], [1.51, 1.26, 49.29], [0.31, 2.72, 48.97], [3.0, 2.43, 48.98], [2.7, 10.13, 48.97], [0.01, 0.1, 48.98], [4.15, 3.84, 48.52], [1.5, 1.26, 46.91], [4.15, 3.84, 46.8], [1.51, 1.26, 45.18], [0.19, 2.56, 44.83], [2.83, 2.55, 44.84], [2.82, 10.3, 44.83], [0.18, 10.31, 44.83], [4.15, 3.84, 44.49], [1.51, 1.26, 42.89], [4.14, 3.84, 42.77], [1.51, 1.26, 41.17], [0.19, 2.56, 40.82], [2.83, 2.55, 40.83], [2.82, 10.3, 40.82], [0.18, 10.31, 40.82], [4.15, 3.84, 40.48], [1.51, 1.26, 38.88], [4.14, 3.84, 38.76], [1.51, 1.26, 37.16], [0.19, 2.56, 36.81], [2.83, 2.55, 36.82], [2.82, 10.3, 36.81], [0.18, 10.31, 36.81], [4.15, 3.84, 36.47], [1.51, 1.26, 34.87], [4.14, 3.84, 34.75], [1.51, 1.26, 33.15], [0.19, 2.56, 32.8], [2.83, 2.55, 32.81], [2.82, 10.3, 32.8], [0.18, 10.31, 32.8], [4.15, 3.84, 32.46], [1.5, 1.25, 30.79], [4.15, 3.82, 30.73], [1.5, 1.25, 29.07], [0.37, 2.69, 28.61], [2.96, 2.38, 28.65], [2.64, 10.16, 28.61], [0.04, 0.14, 28.63], [4.14, 3.86, 28.4], [4.09, 4.04, 26.73], [1.51, 6.43, 50.98], [1.51, 6.42, 49.29], [0.31, 7.89, 48.97], [3.0, 7.59, 48.98], [2.7, 4.97, 48.97], [0.01, 5.27, 48.98], [4.15, 9.01, 48.52], [1.5, 6.43, 46.91], [4.15, 9.01, 46.8], [1.51, 6.43, 45.18], [0.19, 7.73, 44.83], [2.83, 7.72, 44.84], [2.82, 5.13, 44.83], [0.18, 5.14, 44.83], [4.15, 9.01, 44.49], [1.51, 6.43, 42.89], [4.14, 9.01, 42.77], [1.51, 6.43, 41.17], [0.19, 7.73, 40.82], [2.83, 7.72, 40.83], [2.82, 5.13, 40.82], [0.18, 5.14, 40.82], [4.15, 9.01, 40.48], [1.51, 6.43, 38.88], [4.14, 9.01, 38.76], [1.51, 6.43, 37.16], [0.19, 7.73, 36.81], [2.83, 7.72, 36.82], [2.82, 5.13, 36.81], [0.18, 5.14, 36.81], [4.15, 9.01, 36.47], [1.51, 6.43, 34.87], [4.14, 9.01, 34.75], [1.51, 6.43, 33.15], [0.19, 7.73, 32.8], [2.83, 7.72, 32.81], [2.82, 5.13, 32.8], [0.18, 5.14, 32.8], [4.15, 9.01, 32.45], [1.51, 6.46, 30.9], [4.14, 9.02, 30.72], [1.5, 6.42, 29.18], [0.39, 7.87, 28.72], [2.97, 7.53, 28.72], [2.62, 4.99, 28.79], [0.03, 5.33, 28.77], [4.15, 8.98, 28.35], [4.19, 8.85, 26.67]], "largest_force_eV_per_A": 0.059}, "notes_on_the_results": {"warnings": ["ZnGa₂S₄'s bare levels, and so the dipole, are those of its partly filled plane, and may be far from a real surface's. So may the line-up, where the crystals hardly bond.", "In the slab of WO₃, the elements' potentials have shifted from the bulk's by amounts that differ by 0.27 eV, and their mean places its edges.", "WO₃'s bare levels, and so the dipole, are those of its partly filled plane, and may be far from a real surface's. So may the line-up, where the crystals hardly bond."]}, "run_times": ["structure search with the learned potential PET-MAD and D3 (145 atoms): 450 s on 16 vCPUs (AMD EPYC).", "r²SCAN+rVV10 potentials and edges of a bulk crystal in our DFT code, 2 runs (7 to 8 atoms): 5 to 8 s each on 16 vCPUs (AMD EPYC, Intel Xeon).", "HSE06 band edges of a bulk crystal in our DFT code, 2 runs (7 to 8 atoms): 5 to 12 s each on 16 vCPUs (AMD EPYC).", "r²SCAN+rVV10 relaxation of a slab in our DFT code, 3 runs (49 to 145 atoms): 129 to 708 s each on 16 vCPUs (AMD EPYC, Intel Xeon).", "r²SCAN+rVV10 single point of a slab in our DFT code, 3 runs (49 to 145 atoms): 20 to 108 s each on 16 vCPUs (AMD EPYC)."]}